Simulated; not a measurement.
{"reaction": "Si(CH3)3(N(CH3)2) + CH3C(O)OH → Si(CH3)3(OC(CH3)(O)) + HN(CH3)2", "what": "Protolysis in the gas: the CH3C(O)O of CH3C(O)OH takes the place of N(CH3)2 on Si, and that leaves with its H.", "about": "One reaction of two uncharged molecules in the gas. The first is a precursor for atomic layer or chemical vapour deposition, a fragment of one or the product of its earlier exchanges, and the other a co-reactant, etchant, by-product or radical that it may meet. Such reactions run where doses overlap, and are only analogues of those on a surface. The reaction was listed by rule, so the same pair may react faster in another way, and its molecules may never have been made. Each is taken as a monomer, though some, such as BH3 and many of Al's, dimerise. Formulas show which atoms are joined, and no multiple bonds.", "method": {"program": "PySCF 2.15.1, in Gaussian basis sets with density fitting. Elements beyond Kr have scalar-relativistic core potentials, and lighter ones no relativity.", "search": "The learned potential OrbMol-v2 searched each molecule's shapes, conformers and spins. It sought the path from random guesses with the bonds half made, and by drawing the free molecules together, and followed each saddle down on both sides. Isomers of one complex are taken to interconvert freely.", "structures": "The lowest few forms of each molecule and the lowest path's saddles were relaxed in ωB97X-D3(BJ), in def2-TZVP with def2-SVP on C and H. So were that path's intermediates, and the reactants' complex and the deepest one where the potential binds them by over 34 kJ/mol, in one whole spin. That functional also gave the harmonic vibrations (by finite differences), the dipoles, the Mayer bond orders and the Hirshfeld charges, whose free atoms are spherical, spin-restricted Hartree–Fock ones.", "energies": "Single points on those structures in def2-TZVPD, with no counterpoise correction. ωB97M-V is the main method, and each molecule has the spin that is lowest in it. Open shells are unrestricted, and so is a singlet saddle, pair's complex or molecule with a partly filled d shell, where ωB97X-D3(BJ) finds that lower. Those states were tested for stability only in that functional, from which the others start. The d⁰ molecules of Cr, Ru and Os were tested too, unless a doubt says otherwise, but are taken as open shells only where all four functionals prefer that by 8 kJ/mol or more, since exact exchange favours it. Other singlet molecules are restricted and untested. r²SCAN has no exact exchange, and usually puts barriers too low. Spin–orbit coupling is left out, but for the levels of free O, OH and halogen atoms, which are from separate first-order PBE0 runs in our DFT code.", "CCSD(T)": "On restricted Hartree–Fock orbitals with a frozen core, in def2-TZVPP, plus MP2's change on going to def2-QZVPP. It isn't extrapolated to a complete basis. Transition metals' outer s and p shells, and the d shells of Ga to Br and In to I, are correlated in these valence bases with no counterpoise correction, which overbinds their saddles and complexes (by up to 26 kJ/mol, or 39%, in a few tests in MP2).", "thermal_terms": "Ideal gases at 1 bar, of rigid rotors with unscaled harmonic vibrations, each in one conformer. The entropy of modes under about 100 cm⁻¹ is damped by Grimme's formula. All the methods share these terms.", "rates": "Transition-state theory from the free reactants over each saddle, with Eckart's tunnelling. That is in series with their meeting, as hard spheres 5 Å across, and with the products' parting, by detailed balance with such a meeting (or for a single product, with its falling apart at kT/h). They're forward rates, in the limit of high pressure, with any complex in a steady state. An error of 10 kJ/mol changes one eightfold at 300 °C. The shared entropies' error can be tenfold too, and isn't in the spread."}, "known_errors": ["Against measurements on small molecules, ωB97M-V missed three of our five marks. Its reaction enthalpies are off by 7 kJ/mol on average (8%) in 27 cases with no transition metal, which passed, and by 20 (24%) in 14 with one, which missed. Its 16 rates of abstraction are off threefold on average, which passed. Its 12 other rates are off twentyfold, and their changes between like cases by 106%, which missed. The worst are its only two of transition metals: Ti(NMe2)4 with NH3 is ten million times too slow, for no known reason, and Fe(CO)4 with H2, which changes spin, 20,000 times too fast. Its 20 activation energies are off by 7 kJ/mol (42%), which missed. In that order CCSD(T), which lacks that Ti case, is off by 6%, 16%, elevenfold, eightfold and 21%. Four more cases have no calculated rate. Nearly all the rates are of silanes and germanes, and none is of Mo, W, Ru, Rh or Ir, nor of an exchange between centres, a silylation, an addition to an oxo or a transfer of O.", "In 47 random cases with a rate, most of them small, a separate search from other random starts gave one over ten times higher in 1 (2%), by 300,000 times, and over ten times lower in 2.", "DFT refines only the potential's lowest saddle for a stage, unless that fails. "], "molecules": {"Si(CH3)3(N(CH3)2)": {"spin": "singlet", "reacting_bonds": ["Si–N 1.74 Å, order 1.07"], "charges_e": ["Si +0.41"], "dipole_D": 0.31, "symmetry_number": 1}, "CH3C(O)OH": {"spin": "singlet", "reacting_bonds": ["H–O 0.97 Å, order 0.95"], "dipole_D": 1.77, "symmetry_number": 1}, "Si(CH3)3(OC(CH3)(O))": {"spin": "singlet", "reacting_bonds": ["Si–O 1.71 Å, order 0.94; summed over that group's 2 donor atoms, 1.00"], "charges_e": ["Si +0.45"], "dipole_D": 1.81, "symmetry_number": 1}, "HN(CH3)2": {"spin": "singlet", "reacting_bonds": ["H–N 1.01 Å, order 0.98"], "dipole_D": 1.07, "symmetry_number": 1}}, "reaction_enthalpy_at_298_K_kJ_mol": {"ωB97M-V": -49.9, "PW6B95-D3(BJ)": -51.3, "PBE0-D3(BJ)": -46.2, "r²SCAN-D4": -51.2, "CCSD(T)": -49.2, "range": "5.1 kJ/mol, 10% of their mean size", "signs": "agree"}, "of_which_zero_point_kJ_mol": 1.3, "reaction_entropy_at_298_K_J_mol_K": -4.1, "ωB97M-V_reaction_free_energy_at_1_bar_kJ_mol": {"100 °C": -48.3, "200 °C": -47.8, "300 °C": -47.3, "400 °C": -46.7}, "paths": [{"whole_spin": "singlet", "tries": 128, "path": "The lowest found. A lower one may exist.", "stages": [{"saddle_between": "the reactants' complex and the products' complex, by descents on the potential, whose saddle is like this one", "imaginary_mode_cm-1": "91i", "enthalpy_over_the_free_reactants_at_298_K_kJ_mol": {"ωB97M-V": 8.0, "PW6B95-D3(BJ)": 10.4, "PBE0-D3(BJ)": 10.2, "r²SCAN-D4": 5.0, "range": "5.4 kJ/mol, 64% of their mean size", "signs": "agree"}, "of_which_zero_point_kJ_mol": 12.0, "entropy_at_298_K_J_mol_K": -202.6, "parting": ["Si–N 2.07 Å, order 0.58", "H–O 1.74 Å, order 0.16"], "forming": ["Si–O 1.88 Å, order 0.67", "H–N 1.03 Å, order 0.88"], "charge_on_the_first_reactants_atoms_e": 0.15, "structure_Å": "C 0.00 0.00 0.00; H -0.66 -0.82 -0.32; H -0.56 0.66 0.68; H 0.31 0.58 -0.88; N 1.19 -0.54 0.68; C 0.82 -1.18 1.95; H 0.04 -1.95 1.80; H 0.44 -0.42 2.65; H 1.71 -1.66 2.39; Si 2.86 0.67 0.87; C 4.29 1.19 2.01; H 4.10 0.83 3.04; H 5.25 0.77 1.69; H 4.38 2.29 2.06; C 3.23 1.05 -0.92; H 4.21 0.63 -1.21; H 3.27 2.14 -1.07; H 2.49 0.63 -1.62; C 1.66 2.05 1.48; H 0.84 2.29 0.79; H 2.25 2.97 1.61; H 1.22 1.83 2.46; C 4.89 -2.91 0.31; H 5.00 -3.21 1.36; H 5.79 -2.34 0.03; H 4.80 -3.80 -0.33; C 3.67 -2.02 0.16; O 3.64 -1.03 1.00; O 2.81 -2.25 -0.69; H 1.58 -1.27 0.06"}], "lowest_complexes_found": [{"what": "the reactants' complex", "enthalpy_over_the_free_reactants_at_298_K_kJ_mol": {"ωB97M-V": -44.7, "PW6B95-D3(BJ)": -40.4, "PBE0-D3(BJ)": -47.2, "r²SCAN-D4": -49.2, "range": "8.8 kJ/mol, 19% of their mean size", "signs": "agree"}, "entropy_at_298_K_J_mol_K": -167.1, "parting": ["Si–N 1.77 Å, order 0.91", "H–O 1.02 Å, order 0.87"], "forming": ["Si–O 3.68 Å, order 0.00", "H–N 1.69 Å, order 0.13"], "charge_on_the_first_reactants_atoms_e": 0.11}]}], "rates": {"°C": [100, 200, 300, 400], "log10_rate_constant_cm3_per_molecule_and_s": {"ωB97M-V": [-18.2, -17.8, -17.5, -17.3], "PW6B95-D3(BJ)": [-18.5, -18.0, -17.7, -17.5], "PBE0-D3(BJ)": [-18.5, -18.0, -17.7, -17.5], "r²SCAN-D4": [-17.7, -17.4, -17.2, -17.0], "range": [0.8, 0.6, 0.5, 0.5]}, "ωB97M-V_log10_chance_per_collision": [-8.7, -8.4, -8.1, -8.0], "ωB97M-V_limited_at_300_°C_by": "a saddle", "ωB97M-V_tunnelling_factor_at_the_highest_saddle": [1.0, 1.0, 1.0, 1.0]}, "doubts": ["Some of these results are doubtful; see the notes after them."], "notes_on_the_results": {"doubts": ["Its highest saddle lies below the free reactants in electronic energy, where transition-state theory overstates the rate. No barrier was sought on the way into the complex before it."]}, "run_times": ["search over shapes, conformers and spins, with the learned potential OrbMol-v2, 4 runs (8 to 22 atoms): 22 to 74 s each on 4 vCPUs (AMD EPYC, Intel Xeon).", "ωB97X-D3(BJ) relaxations and vibrations, and single points in four functionals, in PySCF, 2 runs (20 to 22 atoms): 660 to 860 s each on 8 vCPUs (AMD EPYC).", "ωB97X-D3(BJ) relaxations and vibrations, and single points in four functionals, in PySCF, 2 runs (8 to 10 atoms): 95 to 142 s each on 4 vCPUs (AMD EPYC).", "search for a reaction's path, with the learned potential OrbMol-v2, 2 runs (30 atoms): 958 to 1,555 s each on 16 vCPUs (AMD EPYC, Intel Xeon).", "ωB97X-D3(BJ) saddle search and vibrations, and single points in four functionals, in PySCF (30 atoms): 3,164 s on 16 vCPUs (Intel Xeon).", "ωB97X-D3(BJ) relaxation of a complex, its vibrations, and single points in four functionals, in PySCF (30 atoms): 4,225 s on 16 vCPUs (AMD EPYC).", "CCSD(T) in a triple-zeta basis, and MP2 in that and a quadruple-zeta one, in PySCF, 2 runs (20 to 22 atoms): 2,165 to 3,474 s each on 32 vCPUs (AMD EPYC).", "CCSD(T) in a triple-zeta basis, and MP2 in that and a quadruple-zeta one, in PySCF (8 atoms): 94 s on 8 vCPUs (AMD EPYC).", "CCSD(T) in a triple-zeta basis, and MP2 in that and a quadruple-zeta one, in PySCF (10 atoms): 91 s on 4 vCPUs (AMD EPYC)."]}